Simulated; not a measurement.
{"formula": "Ba2SrRuO6", "space_group": "I4/m", "property": "phonon spectrum", "method": {"name": "harmonic phonons by finite displacements in r²SCAN", "program": "The DFT code for the forces and phonopy 4.13 for the interpolation, with our own scripts for the force constants and sums", "known_error": "In our tests on crystals that r²SCAN makes magnetic metals, the highest optical frequency at Γ, without any longitudinal shift, was typically 4% from the measured one and at worst 19% (12 crystals), but it gave a stable ferromagnet (hcp Co) a large imaginary mode in two programs."}, "notes": ["The force constants are from frozen waves at 4 distinct wavevectors, on a superlattice that is at least 11 Å across. The softest waves were calculated again with more k-points.", "The electrons are smeared by 0.15 eV, which weakens any anomaly that comes from the Fermi surface.", "The sums over the modes are given whether or not the crystal survives to each temperature, and leave out anharmonicity, thermal expansion, the electrons' part and the spins' part.", "The k-points can move a metal's low modes far: in our tests a denser mesh raised one by half in one metal, and made a large imaginary one real in another.", "The spectrum is that of this magnetic state, and weak moments that the real metal lacks could hide an instability.", "An instability that the Fermi surface causes between the calculated wavevectors could be missed, as could a weak one to a uniform strain.", "The Debye temperature is that of a Debye spectrum with the same mean frequency, and can lie far from the usual one, which rests on the sound waves.", "Wavevectors q are in the reciprocal axes of the conventional cell.", "The remaining notes are on the crystal's structure and ground state.", "Without a U, r²SCAN can turn an insulating oxide or halide with moments into a metal.", "r²SCAN can give a metal moments that are too large, or that the real one lacks, and can choose the wrong order."], "caution": "Some of these results are doubtful; see the notes after them.", "values": {"has_imaginary_modes": false, "highest_frequency_cm-1": 737, "optical_frequencies_at_gamma_cm-1": [44, 44, 98, 98, 103, 103, 103, 125, 168, 183, 183, 195, 233, 233, 257, 346, 346, 354, 361, 361, 396, 486, 510, 539, 566, 566, 737], "frequencies_at_zone_boundary_cm-1": {"q = (1/2, 0, 1/2)": [32, 59, 65, 72, 76, 80, 112, 129, 129, 137, 137, 170, 176, 178, 198, 227, 258, 263, 346, 350, 360, 361, 393, 410, 470, 507, 549, 575, 594, 701], "q = (1/2, 1/2, 0)": [46, 57, 69, 71, 77, 84, 90, 107, 110, 117, 155, 163, 184, 194, 198, 250, 250, 267, 341, 367, 372, 376, 399, 412, 447, 533, 548, 569, 600, 639], "q = (0, 0, 1)": [53, 53, 58, 58, 72, 77, 101, 101, 128, 153, 156, 156, 178, 178, 198, 242, 242, 260, 339, 339, 364, 364, 422, 426, 526, 550, 558, 562, 562, 648]}, "dispersion_cm-1": {"(ζ, 0, 0)": {"ζ = 0": [0, 0, 0, 44, 44, 98, 98, 103, 103, 103, 125, 168, 183, 183, 195, 233, 233, 257, 346, 346, 354, 361, 361, 396, 486, 510, 539, 566, 566, 737], "ζ = 1/2*": [56, 61, 64, 66, 76, 77, 111, 125, 127, 132, 133, 157, 175, 198, 199, 233, 257, 260, 342, 347, 350, 378, 396, 410, 485, 510, 546, 575, 584, 698], "ζ = 1": [53, 53, 58, 58, 72, 77, 101, 101, 128, 153, 156, 156, 178, 178, 198, 242, 242, 260, 339, 339, 364, 364, 422, 426, 526, 550, 558, 562, 562, 648]}, "(ζ, ζ, 0)": {"ζ = 0": [0, 0, 0, 44, 44, 98, 98, 103, 103, 103, 125, 168, 183, 183, 195, 233, 233, 257, 346, 346, 354, 361, 361, 396, 486, 510, 539, 566, 566, 737], "ζ = 1/4*": [44, 49, 57, 72, 82, 88, 93, 100, 114, 130, 132, 141, 185, 197, 197, 239, 252, 256, 339, 349, 373, 375, 381, 392, 471, 520, 538, 565, 578, 711], "ζ = 1/2": [46, 57, 69, 71, 77, 84, 90, 107, 110, 117, 155, 163, 184, 194, 198, 250, 250, 267, 341, 367, 372, 376, 399, 412, 447, 533, 548, 569, 600, 639]}, "(0, 0, ζ)": {"ζ = 0": [0, 0, 0, 44, 44, 98, 98, 103, 103, 103, 125, 168, 183, 183, 195, 233, 233, 257, 346, 346, 354, 361, 361, 396, 486, 510, 539, 566, 566, 737], "ζ = 1/2*": [24, 24, 70, 70, 72, 88, 98, 98, 119, 119, 145, 166, 179, 183, 183, 239, 239, 257, 339, 339, 366, 366, 385, 412, 496, 517, 553, 564, 564, 708], "ζ = 1": [53, 53, 58, 58, 72, 77, 101, 101, 128, 153, 156, 156, 178, 178, 198, 242, 242, 260, 339, 339, 364, 364, 422, 426, 526, 550, 558, 562, 562, 648]}}, "density_of_states": {"bin_width_cm-1": 40, "percent_of_modes": [1, 17, 10, 12, 10, 2, 8, 0, 9, 7, 4, 2, 3, 4, 7, 0, 1, 2, 0]}, "mean_frequency_cm-1": 270, "mean_frequency_by_element_cm-1": {"Ba": 81, "Sr": 168, "Ru": 263, "O": 350}, "debye_temperature_of_the_mean_frequency_K": 517, "widest_gap_cm-1": 71, "branch_groups": [{"branches": 15, "range_cm-1": [0, 205], "kinetic_energy_percent": {"Ba": 40, "O": 31, "Sr": 19, "Ru": 11}}, {"branches": 3, "range_cm-1": [227, 267], "kinetic_energy_percent": {"O": 94}}, {"branches": 6, "range_cm-1": [338, 426], "kinetic_energy_percent": {"O": 82, "Ru": 17}}, {"branches": 5, "range_cm-1": [441, 600], "kinetic_energy_percent": {"O": 95}}, {"branches": 1, "range_cm-1": [639, 737], "kinetic_energy_percent": {"O": 92}}], "zero_point_energy_meV_per_atom": 50.1, "vibrational_free_energy_meV_per_atom": {"50 K": 50, "100 K": 46, "200 K": 31, "298 K": 7, "600 K": -106, "1000 K": -314}, "vibrational_entropy_J_per_K_mol_atoms": {"50 K": 3.5, "100 K": 9.5, "200 K": 19.7, "298 K": 27.5, "600 K": 43.3, "1000 K": 55.7}, "isochoric_heat_capacity_J_per_K_mol_atoms": {"50 K": 6.0, "100 K": 11.6, "200 K": 17.9, "298 K": 21.0, "600 K": 23.8, "1000 K": 24.5}, "isochoric_specific_heat_at_298_K_J_per_g_K": 0.375, "mean_on_site_force_constant_N_per_m": {"Ba": 67, "Sr": 162, "Ru": 568, "O": 144}, "rms_displacement_along_one_axis_at_298_K_Å": null, "rms_displacement_along_one_axis_at_0_K_Å": null, "rms_displacement_by_axis_at_298_K_Å": null}, "structure": {"cell": {"a": 5.974, "c": 8.695}, "sites": [["Ba", "4d", 0, 0.5, 0.25], ["Sr", "2a", 0, 0, 0], ["Ru", "2b", 0, 0, 0.5], ["O", "4e", 0, 0, 0.276], ["O", "8h", 0.2306, 0.3295, 0]], "relaxed_in": "r²SCAN", "starting_structure": "a guess, made by putting other elements into another crystal's structure, and relaxing or resizing it with learned potentials"}, "ground_state": {"method": "r²SCAN", "program": "dft", "energy_above_hull_meV_per_atom": 2, "magnetic_order": "ferromagnetic", "kind_of_order_is_decided_in_this_method": false}, "notes_on_the_results": {"notes": ["No mode is imaginary at the wavevectors that were calculated. Between them the interpolation dips to 13i cm⁻¹ in a few modes, which is probably its own error. Calculated directly at q = (0, 0, 1/4), where it gave 13i, the lowest mode is 14 cm⁻¹.", "The zone's boundary is listed only where a wave doubles the cell. The softest mode there has 59% of its kinetic energy on Ba, 30% on O and 11% on Sr. O moves furthest.", "The displacements are unsettled and may be far off, and the sums at 50 to 200 K are less sure than the rest, since they rest on the longest waves, which the interpolation makes too soft.", "It's calculated as a metal, without LO–TO splitting, so if the real crystal has a gap, the top of each band of modes may be too low.", "The forces are those of its calculated ferromagnetic order at 0 K.", "The dispersion's lines are in the reciprocal axes of the conventional cell, and run from Γ up to the wave that doubles the primitive cell. A point with * is interpolated, which is least sure for the lowest branches, and can make a real mode imaginary. Here the interpolation may well make the lowest modes too soft.", "The remaining notes are on the crystal's structure and ground state.", "The crystal's relaxation began in space group R-3 with 10 atoms in the primitive cell, and didn't keep that symmetry, though it ended within 0.03 Å of some that it had lacked.", "The magnetic order is undecided, since the lowest states are too close to rank with confidence.", "The ground state leaves out spin–orbit coupling, which is strong on Ru, and can change or remove the moments, and with them the order and any gap."]}, "run_times": {"this_property": ["r²SCAN single point, 77 runs (spin-polarised): from 21 s (10 atoms, 576 k-points) to 13 min (80 atoms, 72 k-points) on 16 vCPUs, summing to 3.2 h.", "phonopy, phonon spectrum and thermal properties from given force constants (10 atoms): 3 s on 4 vCPUs (AMD EPYC).", "phonopy, phonon density of states from given force constants (10 atoms): 1 s on 4 vCPUs (AMD EPYC).", "phonopy, phonon dispersion from given force constants (10 atoms): 1 s on 4 vCPUs (AMD EPYC).", "Together these used 51 vCPU-hours."]}}